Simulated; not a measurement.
{"reaction": "MoO2(acac)2 + SiH2Cl2 → MoH(O)2(acac) + SiHCl2OC(CH3)(CHC(CH3)(O))", "what": "Exchange of ligands in the gas: acac on Mo changes places with H on the Si of SiH2Cl2.", "abbreviations": {"acac": "acetylacetonate, C5H7O2"}, "about": "One reaction of two uncharged molecules in the gas. The first is a precursor for atomic layer or chemical vapour deposition, a fragment of one or the product of its earlier exchanges, and the other a co-reactant, etchant, by-product or radical that it may meet. Such reactions run where doses overlap, and are only analogues of those on a surface. The reaction was listed by rule, so the same pair may react faster in another way, and its molecules may never have been made. Each is taken as a monomer, though some, such as BH3 and many of Al's, dimerise. Formulas show which atoms are joined, and no multiple bonds.", "method": {"program": "PySCF 2.15.1, in Gaussian basis sets with density fitting. Elements beyond Kr have scalar-relativistic core potentials, and lighter ones no relativity.", "search": "The learned potential OrbMol-v2 searched each molecule's shapes, conformers and spins. It sought the path from random guesses with the bonds half made, and by drawing the free molecules together, and followed each saddle down on both sides. Isomers of one complex are taken to interconvert freely.", "structures": "The lowest few forms of each molecule and the lowest path's saddles were relaxed in ωB97X-D3(BJ), in def2-TZVP with def2-SVP on C and H. So were that path's intermediates, and the reactants' complex and the deepest one where the potential binds them by over 34 kJ/mol, in one whole spin. That functional also gave the harmonic vibrations (by finite differences), the dipoles, the Mayer bond orders and the Hirshfeld charges, whose free atoms are spherical, spin-restricted Hartree–Fock ones. A structure that is marked as repeated is ωB97X-V's instead, as are its vibrations.", "energies": "Single points on those structures in def2-TZVPD, with no counterpoise correction. ωB97M-V is the main method, and each molecule has the spin that is lowest in it. Open shells are unrestricted, and so is a singlet saddle, pair's complex or molecule with a partly filled d shell, where ωB97X-D3(BJ) finds that lower. Those states were tested for stability only in that functional, from which the others start. The d⁰ molecules of Cr, Ru and Os were tested too, unless a doubt says otherwise, but are taken as open shells only where all four functionals prefer that by 8 kJ/mol or more, since exact exchange favours it. Other singlet molecules are restricted and untested. r²SCAN has no exact exchange, and usually puts barriers too low. Spin–orbit coupling is left out, but for the levels of free O, OH and halogen atoms, which are from separate first-order PBE0 runs in our DFT code.", "thermal_terms": "Ideal gases at 1 bar, of rigid rotors with unscaled harmonic vibrations, each in one conformer. The entropy of modes under about 100 cm⁻¹ is damped by Grimme's formula. All the methods share these terms.", "rates": "Transition-state theory from the free reactants over each saddle, with Eckart's tunnelling. That is in series with their meeting, as hard spheres 5 Å across, and with the products' parting, by detailed balance with such a meeting (or for a single product, with its falling apart at kT/h). They're forward rates, in the limit of high pressure, with any complex in a steady state. An error of 10 kJ/mol changes one eightfold at 300 °C. The shared entropies' error can be tenfold too, and isn't in the spread."}, "known_errors": ["Against measurements on small molecules, ωB97M-V missed three of our five marks. Its reaction enthalpies are off by 7 kJ/mol on average (8%) in 27 cases with no transition metal, which passed, and by 20 (24%) in 14 with one, which missed. Its 16 rates of abstraction are off threefold on average, which passed. Its 12 other rates are off twentyfold, and their changes between like cases by 106%, which missed. The worst are its only two of transition metals: Ti(NMe2)4 with NH3 is ten million times too slow, for no known reason, and Fe(CO)4 with H2, which changes spin, 20,000 times too fast. Its 20 activation energies are off by 7 kJ/mol (42%), which missed. In that order CCSD(T), which lacks that Ti case, is off by 6%, 16%, elevenfold, eightfold and 21%. Four more cases have no calculated rate. Nearly all the rates are of silanes and germanes, and none is of Mo, W, Ru, Rh or Ir, nor of an exchange between centres, a silylation, an addition to an oxo or a transfer of O.", "In 47 random cases with a rate, most of them small, a separate search from other random starts gave one over ten times higher in 1 (2%), by 300,000 times, and over ten times lower in 2.", "DFT refines only the potential's lowest saddle for a stage, unless that fails. "], "molecules": {"MoO2(acac)2": {"spin": "singlet", "reacting_bonds": ["Mo–O 2.00 Å, order 0.58; summed over that group's 2 donor atoms, 0.95"], "charges_e": ["Mo +0.93"], "dipole_D": 7.13, "symmetry_number": 2}, "SiH2Cl2": {"spin": "singlet", "reacting_bonds": ["Si–H 1.47 Å, order 0.94"], "charges_e": ["Si +0.35"], "dipole_D": 1.23, "symmetry_number": 2}, "MoH(O)2(acac)": {"spin": "singlet", "reacting_bonds": ["Mo–H 1.70 Å, order 0.92"], "charges_e": ["Mo +0.86"], "dipole_D": 7.34, "symmetry_number": 1}, "SiHCl2OC(CH3)(CHC(CH3)(O))": {"spin": "singlet", "reacting_bonds": ["Si–O 1.72 Å, order 0.91; summed over that group's 2 donor atoms, 1.53"], "charges_e": ["Si +0.37"], "dipole_D": 7.46, "symmetry_number": 1}}, "reaction_enthalpy_at_298_K_kJ_mol": {"ωB97M-V": 34.7, "PW6B95-D3(BJ)": 39.6, "PBE0-D3(BJ)": 39.4, "r²SCAN-D4": 55.2, "range": "20.5 kJ/mol, 49% of their mean size", "signs": "agree"}, "of_which_zero_point_kJ_mol": 0.7, "reaction_entropy_at_298_K_J_mol_K": 23.4, "ωB97M-V_reaction_free_energy_at_1_bar_kJ_mol": {"100 °C": 25.9, "200 °C": 23.5, "300 °C": 21.1, "400 °C": 18.8}, "paths": [{"whole_spin": "singlet", "tries": 208, "path": "The lowest found. A lower one may exist.", "stages": [{"repeated": "So it was repeated in ωB97X-V, which gave any structure and vibrations here. ", "saddle_between": "the reactants' complex and the products' complex, by descents in DFT", "imaginary_mode_cm-1": "44i", "enthalpy_over_the_free_reactants_at_298_K_kJ_mol": {"ωB97M-V": 87.6, "PW6B95-D3(BJ)": 74.5, "PBE0-D3(BJ)": 76.9, "r²SCAN-D4": 83.9, "range": "13.1 kJ/mol, 16% of their mean size", "signs": "agree"}, "of_which_zero_point_kJ_mol": 4.8, "entropy_at_298_K_J_mol_K": -202.6, "parting": ["Mo–O 2.31 Å, order 0.24", "Si–H 1.73 Å, order 0.39"], "forming": ["Mo–H 1.84 Å, order 0.57", "Si–O 1.86 Å, order 0.58; summed over that group's 2 donor atoms, 1.22"], "other_bonds_between_the_two": ["Mo–Si 3.16 Å, order 0.18"], "charge_on_the_first_reactants_atoms_e": 0.37, "structure_Å": "Mo 0.00 0.00 0.00; C 0.19 -3.12 -2.43; H 0.17 -2.11 -2.86; H -0.46 -3.80 -3.00; H 1.24 -3.47 -2.49; C -0.21 -3.05 -0.99; O 0.53 -2.24 -0.25; C -1.28 -3.72 -0.45; H -1.89 -4.35 -1.09; C -1.71 -3.43 0.88; C -3.10 -3.78 1.32; H -3.72 -2.88 1.20; H -3.53 -4.59 0.71; H -3.09 -4.06 2.39; O -0.99 -2.82 1.72; C -0.86 4.21 0.62; H -1.30 4.30 -0.39; H -1.69 4.05 1.32; H -0.33 5.14 0.87; C 0.04 3.01 0.65; O -0.56 1.90 0.37; C 1.39 3.12 0.97; H 1.80 4.10 1.23; C 2.22 1.98 1.03; C 3.66 2.05 1.45; H 4.29 1.69 0.63; H 3.80 1.36 2.30; H 3.96 3.07 1.73; O 1.79 0.83 0.72; O 0.41 0.02 -1.62; O -1.61 -0.44 0.12; Cl 2.94 -2.11 1.19; Si 0.90 -2.60 1.55; H 1.02 -4.07 1.37; H 0.52 -0.92 1.51; Cl 0.95 -2.35 3.64"}], "lowest_complexes_found": [{"what": "the reactants' complex", "enthalpy_over_the_free_reactants_at_298_K_kJ_mol": {"ωB97M-V": -28.1, "PW6B95-D3(BJ)": -28.5, "PBE0-D3(BJ)": -27.8, "r²SCAN-D4": -25.9, "range": "2.6 kJ/mol, 9% of their mean size", "signs": "agree"}, "entropy_at_298_K_J_mol_K": -158.6, "parting": ["Mo–O 1.99 Å, order 0.61; summed over that group's 2 donor atoms, 0.98", "Si–H 1.47 Å, order 0.94"], "forming": ["Mo–H 3.49 Å, order 0.00", "Si–O 3.56 Å, order 0.00"], "charge_on_the_first_reactants_atoms_e": 0.07}, {"what": "the products' complex", "enthalpy_over_the_free_reactants_at_298_K_kJ_mol": {"ωB97M-V": -28.6, "PW6B95-D3(BJ)": -25.0, "PBE0-D3(BJ)": -20.0, "r²SCAN-D4": -2.5, "range": "26.1 kJ/mol, 137% of their mean size", "signs": "agree"}, "entropy_at_298_K_J_mol_K": -183.2, "parting": ["Mo–O 4.20 Å, order 0.00", "Si–H 5.52 Å, order 0.00"], "forming": ["Mo–H 1.70 Å, order 0.93", "Si–O 1.71 Å, order 0.91; summed over that group's 2 donor atoms, 1.52"], "charge_on_the_first_reactants_atoms_e": 0.22}]}], "rates": {"°C": [100, 200, 300, 400], "log10_rate_constant_cm3_per_molecule_and_s": {"ωB97M-V": [-29.3, -26.6, -24.8, -23.5], "PW6B95-D3(BJ)": [-27.5, -25.1, -23.6, -22.5], "PBE0-D3(BJ)": [-27.8, -25.4, -23.8, -22.7], "r²SCAN-D4": [-28.8, -26.2, -24.4, -23.2], "range": [1.8, 1.5, 1.2, 1.0]}, "ωB97M-V_log10_chance_per_collision": [-19.7, -17.0, -15.3, -14.0], "ωB97M-V_limited_at_300_°C_by": "a saddle", "ωB97M-V_tunnelling_factor_at_the_highest_saddle": [1.0, 1.0, 1.0, 1.0]}, "run_times": ["search over shapes, conformers and spins, with the learned potential OrbMol-v2 (31 atoms): 189 s on 16 vCPUs (AMD EPYC).", "ωB97X-D3(BJ) relaxations and vibrations, and single points in four functionals, in PySCF (31 atoms): 3,719 s on 32 vCPUs (AMD EPYC).", "search over shapes, conformers and spins, with the learned potential OrbMol-v2, 3 runs (5 to 18 atoms): 13 to 120 s each on 4 vCPUs (AMD EPYC, Intel Xeon).", "ωB97X-D3(BJ) relaxations and vibrations, and single points in four functionals, in PySCF (5 atoms): 66 s on 4 vCPUs (AMD EPYC).", "ωB97X-D3(BJ) relaxations and vibrations, and single points in four functionals, in PySCF, 2 runs (18 atoms): 1,110 to 1,320 s each on 8 vCPUs (AMD EPYC, Intel Xeon).", "search for a reaction's path, with the learned potential OrbMol-v2, 2 runs (36 atoms): 2,779 to 3,475 s each on 16 vCPUs (AMD EPYC).", "ωB97X-D3(BJ) saddle search and vibrations, and single points in four functionals, in PySCF (36 atoms): 59,514 s on 32 vCPUs (Intel Xeon).", "ωB97X-V saddle search and vibrations, and single points in four functionals, in PySCF (36 atoms): 54,523 s on 32 vCPUs (AMD EPYC).", "ωB97X-D3(BJ) relaxation of a complex, its vibrations, and single points in four functionals, in PySCF, 2 runs (36 atoms): 10,460 to 15,118 s each on 32 vCPUs (AMD EPYC, Intel Xeon)."]}